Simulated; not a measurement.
{"formula": "BaRhSi2", "space_group": "Cmcm", "property": "Bader charges", "method": {"name": "r²SCAN, with Bader's analysis of the density", "program": "our DFT code", "known_error": "In our tests on over 100 crystals, our DFT code's and VASP's mean charges of an element differed by 0.01 e in the median, and by about 0.3 e at most, in perchlorates, where our DFT code's match a calculation with all the electrons."}, "notes": ["A Bader charge is not an oxidation state: in a salt it's usually smaller, and in an alloy it also counts how the atoms share the space.", "Our own script averages the atoms' charges, and gives any maximum of the density on a bond between two like atoms of a non-metal or metalloid to those atoms.", "Electrons between the atoms, as in an electride, count as an atom's unless the density has a maximum there."], "caution": "The crystal's structure or ground state is in some doubt; see the notes after the results.", "structure": {"cell": {"a": 4.029, "b": 12.56, "c": 6.846}, "sites": [["Ba", "4c", 0, 0.0522, 0.25], ["Rh", "4c", 0, 0.7836, 0.25], ["Si", "8f", 0, 0.3146, 0.0569]], "relaxed_in": "r²SCAN", "starting_structure": "a guess, made by putting other elements into a known structure and scaling its cell"}, "values": {"mean_charges_e": {"Ba": 1.2, "Rh": -1.37, "Si": 0.09}, "mean_basin_volumes_Å3": {"Ba": 26.8, "Rh": 21.4, "Si": 19.2}}, "ground_state": {"method": "r²SCAN", "program": "our DFT code", "energy_above_hull_meV_per_atom": 54, "magnetic_order": "none"}, "notes_on_the_results": {"notes": ["The remaining notes are on the crystal's structure and ground state.", "The crystal's relaxation moved far from the starting structure."]}, "run_times": {"this_property": ["Our DFT code, r²SCAN single point with Bader charges (8 atoms, 480 k-points): 21 s on 4 vCPUs (AMD EPYC)."]}}